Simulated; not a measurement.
{"material": "C2/c Bi₂Se₃O₁₀(100) on P2/c InNbO₄(110)", "family": "junctions of semiconductors and insulators", "design": {"substrate": "InNbO4", "film": "Bi2Se3O10", "fit": 1}, "method": "One abrupt interface between two stoichiometric slabs in vacuum, at 0 K, with the film strained to the substrate. Indices are on the axes of each space group's standard setting. Each crystal was relaxed beforehand in r²SCAN+rVV10 in VASP. The learned potential PET-MAD ranked its faces and endings, and with D3 chose the arrangement, and but for magnetic metals and some other magnets set the film's thinning and inner displacements and each slab's far face, which DFT holds as they are. r²SCAN+rVV10 in our DFT code (PAW, 480 eV, dipole correction) relaxed up to 6 Å on each side of the interface, and the same atoms of each slab alone, for up to three pairs of endings. The values are those of the pair with the highest work of separation less the cost of its two cuts, which is the potential's less what the bare slabs gain in DFT. Band edges are those of the unstrained bulk crystals in HSE06, plus any spin–orbit shift, lined up by the atoms' potentials in each slab's middle, and followed to the interface along any field there. The spin–orbit shifts of Bi₂Se₃O₁₀ are HSE06's own, on that build. They're how far the whole zone's edges move, against the mean potential, when the coupling is turned on. The spin–orbit shifts of InNbO₄ are from r²SCAN in VASP.", "check_against_measurements": {"summary": "The valence offsets were compared with published measurements on 103 pairs, whatever face was measured, and the conduction offsets on 40, many of them derived from measured gaps. They were 0.91 and 0.93 eV off (root mean square). Half of the valence offsets were within 0.38 eV, but 19 missed by over 1 eV, and the worst by 3.9 eV. Sorted afterwards, those with a face that is said to be made neutral by a partly filled plane, or with a warning of a field, did no better than predicting no change, and those with a gap of over 6 eV were about 1.2 eV off. The work and the dipole are unchecked. About a fifth of the library was added after this comparison: most of its magnets, ordered alloys and semimetals, every crystal of over 24 atoms, and those with Pr, Nd or a noble gas.", "properties": {"valence offset": {"bar": "missed, with a mean error in a change of 0.92 eV, against a bar of 0.35 and 1.76 for predicting no change", "least_change_taken_as_resolved": "0.95 eV"}, "conduction offset": {"bar": "missed, with a mean error in a change of 0.70 eV, against a bar of 0.35 and 1.42 for predicting no change", "least_change_taken_as_resolved": "0.95 eV"}}}, "known_limit": "Our DFT code often warns that a k-mesh, which is shifted off Γ, lacks the crystal's symmetry. For 107 bulk crystals with that warning, the HSE06 gaps were within 0.1 eV of VASP's. Its effect on the slabs is untested.", "warnings": ["Only those faces of Bi₂Se₃O₁₀ that have small cells were tried, so it may have one of lower energy.", "Nothing tests how far the two crystals would react in time, or whether this interface could be grown. Other faces, endings or oxygen contents can give very different values."], "caution": "Some of these results are doubtful; see the notes after them.", "substrate": {"formula": "InNbO4", "space_group": "P2/c", "lattice_lengths_A": [4.849, 5.783, 5.146], "face": "(110)", "cells_in_the_ending": 1, "outer_planes_before_relaxing": "InNbO₂, O₂ at 0.8 Å, O₂ at 2.0 Å, InNbO₂ at 2.7 Å", "on_the_relaxed_bare_face": "each element's outermost atom lies at a depth of 0.0 Å for O, 0.6 Å for In and 0.7 Å for Nb", "hse06_gap_eV": 4.83, "r2scan_rvv10_gap_without_spin_orbit_coupling_eV": 3.82, "spin_orbit_coupling_included": true, "bare_ionisation_energy_eV": 8.03, "bare_electron_affinity_eV": 3.21}, "film": {"formula": "Bi2Se3O10", "space_group": "C2/c", "lattice_lengths_A": [15.754, 7.417, 8.029], "face": "(100)", "cells_in_the_ending": 1, "outer_planes_before_relaxing": "O, SeO at 1.2 Å, O at 1.6 Å, O at 2.7 Å (the cut goes through a plane of Se₂O₄, and leaves it partly filled, with SeO₂)", "on_the_relaxed_bare_face": "each element's outermost atom lies at a depth of 0.0 Å for O, 1.0 Å for Se and 3.4 Å for Bi", "note": "The lattice lengths are the unstrained crystal's, and the bare levels the strained film's.", "hse06_gap_eV": 4.45, "r2scan_rvv10_gap_without_spin_orbit_coupling_eV": 3.95, "spin_orbit_coupling_included": true, "bare_ionisation_energy_eV": 9.18, "bare_electron_affinity_eV": 4.73}, "fit": "2 cells of Bi₂Se₃O₁₀(100) on 3 of InNbO₄(110), with [010] along [1-10], in 116.5 Å² and 360 atoms; the film is strained by +1.8% and −3.9% in the plane and +1.8% along its normal", "values": {"valence_offset_eV": -0.06, "conduction_offset_eV": -0.44, "work_of_separation_J_per_m2": 0.68, "shortest_distance_across_A": 1.8, "interface_dipole_eV": 1.09, "alignment": "between types I and II, as the two valence edges are nearly level"}, "standard_errors": {}, "definitions": {"valence_offset_eV": "The film's valence edge less the substrate's.", "conduction_offset_eV": "The film's conduction edge less the substrate's.", "work_of_separation_J_per_m2": "The energy to part the interface into two relaxed slabs, with the film still strained.", "shortest_distance_across_A": "The shortest distance between an atom of the substrate and one of the film.", "interface_dipole_eV": "How far joining raises the film's levels against the substrate's, from where a common vacuum level puts them."}, "search": ["the learned potential PET-MAD, with D3's dispersion, relaxed 32 placings, and has a work of separation of 0.67 J/m² for this one", "InNbO₄ ends, before relaxing and in one cell of its face, in InNbO₂, O₂ at 0.8 Å, O₂ at 2.0 Å, InNbO₂ at 2.7 Å", "Bi₂Se₃O₁₀ ends, before relaxing and in one cell of its face, in O, SeO at 1.2 Å, O at 1.6 Å, O at 2.7 Å (the cut goes through a plane of Se₂O₄, and leaves it partly filled, with SeO₂)"], "other_endings": [], "bonding": "shortest distance across 1.80 Å (Se–O, the film's atom first); contacts within 1.17 times their covalent radii and 0.7 Å of both atoms' shortest: Se–O 1.7 per nm² at 1.80–1.83 Å, O–Nb 1.7 per nm² at 2.13 Å, O–In 1.7 per nm² at 2.18–2.23 Å", "structure": {"cell_A": [[-0.087, 7.547, 0.0], [-15.439, 0.0, 0.0], [0.0, 0.0, 56.0]], "symbols": "O O Nb In O O O O In Nb O O O O Nb In O O O O In Nb O O O O Nb In O O O O In Nb O O O O Nb In O O O O In Nb O O O O Nb In O O O O In Nb O O O O Nb In O O O O In Nb O O O O Nb In O O O O In Nb O O O O Nb In O O O O In Nb O O O O Nb In O O O O In Nb O O O O Nb In O O O O In Nb O O O O Nb In O O O O In Nb O O O O Nb In O O O O In Nb O O O O Nb In O O O O In Nb O O O O Nb In O O O O In Nb O O O O Nb In O O O O In Nb O O O O Se O O Se Se O O Bi Bi O O O O O O O O Bi Bi O O Se Se O O O O Se Se O O O O Se Se O O Bi Bi O O O O O O O O Bi Bi O O Se Se O O O O Se Se O O O O Se Se O O Bi Bi O O O O O O O O Bi Bi O O Se Se O O Se O O O O Se O O Se Se O O Bi Bi O O O O O O O O Bi Bi O O Se Se O O O O Se Se O O O O Se Se O O Bi Bi O O O O O O O O Bi Bi O O Se Se O O O O Se Se O O O O Se Se O O Bi Bi O O O O O O O O Bi Bi O O Se Se O O Se O O", "substrate_atoms": 180, "positions_from_the_learned_potential_A": [[-8.54, 4.56, 6.71], [-9.01, 1.05, 6.65], [-9.02, 2.82, 7.36], [-8.75, 6.58, 7.28], [-5.59, 3.19, 7.76], [-6.89, 7.21, 7.9], [-8.15, 2.55, 8.99], [-9.77, 6.24, 9.08], [-6.31, 3.42, 9.7], [-6.29, 7.19, 9.62], [-5.48, 1.37, 9.88], [-7.24, 5.29, 9.91], [-7.85, 0.0, 10.7], [-9.66, 3.93, 10.76], [-8.87, 5.63, 10.97], [-8.86, 1.82, 10.99], [-5.34, 6.62, 11.49], [-7.1, 2.85, 11.65], [-8.12, 5.52, 12.69], [-9.83, 1.75, 12.85], [-6.35, 6.56, 13.35], [-6.3, 2.77, 13.36], [-5.55, 4.48, 13.57], [-7.26, 0.85, 13.6], [-7.92, 3.1, 14.45], [-9.72, 7.02, 14.48], [-8.88, 1.18, 14.69], [-8.92, 4.94, 14.7], [-5.35, 2.2, 15.2], [-7.15, 5.98, 15.36], [-8.12, 1.09, 16.41], [-9.92, 4.87, 16.56], [-6.35, 2.12, 17.07], [-6.39, 5.88, 17.08], [-5.55, 0.05, 17.28], [-7.34, 3.97, 17.32], [-8.01, 6.21, 18.16], [-9.72, 2.59, 18.2], [-8.96, 4.3, 18.4], [-8.92, 0.51, 18.42], [-5.44, 5.31, 18.92], [-7.15, 1.55, 19.07], [-8.16, 4.21, 20.1], [-9.92, 0.46, 20.27], [-6.39, 5.26, 20.77], [-6.37, 1.43, 20.78], [-5.61, 3.14, 21.01], [-7.4, 7.08, 21.04], [-8.0, 1.76, 21.88], [-9.81, 5.69, 21.85], [-9.06, 7.39, 22.12], [-8.97, 3.61, 22.03], [-5.43, 0.86, 22.67], [-7.21, 4.64, 22.71], [-8.44, 7.3, 23.83], [-9.71, 3.86, 23.95], [-6.58, 0.65, 24.39], [-6.41, 4.24, 24.34], [-5.9, 6.23, 24.92], [-7.07, 2.59, 24.78], [-3.39, 4.56, 6.71], [-3.86, 1.05, 6.65], [-3.87, 2.82, 7.36], [-3.61, 6.58, 7.28], [-0.44, 3.19, 7.76], [-1.75, 7.21, 7.9], [-3.0, 2.55, 8.99], [-4.62, 6.24, 9.08], [-1.17, 3.42, 9.7], [-1.14, 7.19, 9.62], [-0.33, 1.37, 9.88], [-2.09, 5.29, 9.91], [-2.71, 0.0, 10.7], [-4.52, 3.93, 10.76], [-3.73, 5.63, 10.97], [-3.72, 1.82, 10.99], [-0.2, 6.62, 11.49], [-1.95, 2.85, 11.65], [-2.97, 5.52, 12.69], [-4.68, 1.75, 12.85], [-1.2, 6.56, 13.35], [-1.16, 2.77, 13.36], [-0.4, 4.48, 13.57], [-2.11, 0.85, 13.6], [-2.78, 3.1, 14.45], [-4.57, 7.02, 14.48], [-3.73, 1.18, 14.69], [-3.77, 4.94, 14.7], [-0.2, 2.2, 15.2], [-2.0, 5.98, 15.36], [-2.97, 1.09, 16.41], [-4.77, 4.87, 16.56], [-1.2, 2.12, 17.07], [-1.24, 5.88, 17.08], [-0.4, 0.05, 17.28], [-2.2, 3.97, 17.32], [-2.86, 6.21, 18.16], [-4.57, 2.59, 18.2], [-3.82, 4.3, 18.4], [-3.77, 0.51, 18.42], [-0.29, 5.31, 18.92], [-2.0, 1.55, 19.07], [-3.04, 4.22, 20.12], [-4.76, 0.44, 20.27], [-1.26, 5.23, 20.8], [-1.24, 1.42, 20.79], [-0.48, 3.14, 21.01], [-2.26, 7.06, 21.06], [-2.86, 1.77, 21.88], [-4.64, 5.7, 21.91], [-3.87, 7.41, 22.18], [-3.83, 3.63, 22.12], [-0.32, 0.85, 22.68], [-2.03, 4.54, 22.84], [-3.16, 7.29, 23.85], [-4.69, 3.75, 24.02], [-1.3, 0.54, 24.51], [-1.12, 4.07, 24.41], [-0.45, 6.11, 24.68], [-1.84, 2.48, 24.97], [-13.68, 4.56, 6.71], [-14.16, 1.05, 6.65], [-14.17, 2.82, 7.36], [-13.9, 6.58, 7.28], [-10.74, 3.19, 7.76], [-12.04, 7.21, 7.9], [-13.29, 2.55, 8.99], [-14.91, 6.24, 9.08], [-11.46, 3.42, 9.7], [-11.44, 7.19, 9.62], [-10.62, 1.37, 9.88], [-12.39, 5.29, 9.91], [-13.0, 0.0, 10.7], [-14.81, 3.93, 10.76], [-14.02, 5.63, 10.97], [-14.01, 1.82, 10.99], [-10.49, 6.62, 11.49], [-12.25, 2.85, 11.65], [-13.27, 5.52, 12.69], [-14.98, 1.75, 12.85], [-11.49, 6.56, 13.35], [-11.45, 2.77, 13.36], [-10.69, 4.48, 13.57], [-12.4, 0.85, 13.6], [-13.07, 3.1, 14.45], [-14.87, 7.02, 14.48], [-14.02, 1.18, 14.69], [-14.07, 4.94, 14.7], [-10.5, 2.2, 15.2], [-12.29, 5.98, 15.36], [-13.27, 1.09, 16.41], [-15.06, 4.87, 16.56], [-11.49, 2.12, 17.07], [-11.54, 5.88, 17.08], [-10.69, 0.05, 17.28], [-12.49, 3.97, 17.32], [-13.16, 6.21, 18.16], [-14.87, 2.59, 18.2], [-14.11, 4.3, 18.4], [-14.07, 0.51, 18.42], [-10.58, 5.31, 18.92], [-12.29, 1.55, 19.07], [-13.32, 4.22, 20.11], [-15.06, 0.44, 20.28], [-11.57, 5.24, 20.78], [-11.54, 1.42, 20.8], [-10.78, 3.14, 21.0], [-12.56, 7.06, 21.06], [-13.17, 1.77, 21.84], [-14.92, 5.67, 21.92], [-14.19, 7.42, 22.17], [-14.1, 3.63, 22.06], [-10.62, 0.84, 22.69], [-12.31, 4.52, 22.84], [-13.47, 7.45, 23.84], [-14.92, 3.5, 23.98], [-11.54, 0.5, 24.56], [-11.38, 4.27, 24.45], [-11.26, 6.03, 25.15], [-11.81, 2.52, 25.17], [-10.07, 2.98, 49.35], [-11.9, 1.05, 48.65], [-10.46, 1.76, 48.39], [-9.2, 0.68, 48.15], [-10.45, 2.33, 46.75], [-9.39, 5.53, 46.82], [-13.21, 6.75, 46.78], [-11.03, 5.11, 46.69], [-7.07, 7.27, 46.96], [-12.26, 3.4, 45.93], [-8.42, 1.19, 46.0], [-8.56, 4.38, 45.89], [-12.45, 0.4, 45.76], [-13.4, 5.49, 45.54], [-9.45, 6.81, 45.58], [-6.4, 3.03, 44.29], [-10.15, 1.38, 44.14], [-11.17, 3.85, 44.14], [-7.23, 0.5, 44.05], [-7.56, 4.98, 43.93], [-11.53, 7.11, 43.9], [-8.8, 3.26, 43.15], [-12.61, 1.28, 43.09], [-10.39, 2.73, 43.07], [-6.54, 1.7, 43.1], [-9.37, 5.94, 42.61], [-13.23, 6.06, 42.58], [-6.91, 4.2, 41.47], [-10.78, 0.13, 41.48], [-13.31, 5.15, 41.2], [-9.47, 6.84, 41.23], [-8.07, 0.25, 40.96], [-11.92, 4.31, 40.94], [-5.69, 6.05, 39.81], [-9.55, 5.94, 39.84], [-12.25, 1.7, 39.39], [-8.41, 2.79, 39.37], [-6.15, 1.22, 39.41], [-10.05, 3.16, 39.33], [-7.46, 7.11, 38.52], [-11.28, 4.88, 38.52], [-11.56, 0.51, 38.4], [-7.7, 4.01, 38.41], [-8.49, 1.5, 38.14], [-12.43, 2.97, 38.17], [-9.43, 6.73, 36.88], [-13.22, 5.26, 36.86], [-6.29, 0.18, 36.63], [-10.23, 4.23, 36.62], [-10.48, 1.12, 36.51], [-6.65, 3.34, 36.51], [-11.78, 7.01, 35.62], [-7.88, 5.07, 35.7], [-13.4, 6.53, 35.63], [-9.52, 5.45, 35.65], [-12.25, 2.17, 35.22], [-8.39, 2.29, 35.19], [-9.79, 0.43, 34.07], [-6.02, 3.91, 34.08], [-8.46, 1.38, 33.8], [-12.35, 3.07, 33.83], [-11.04, 4.02, 33.56], [-7.08, 0.54, 33.55], [-8.56, 2.28, 32.42], [-12.42, 2.16, 32.44], [-7.62, 5.46, 32.13], [-11.39, 6.49, 31.89], [-9.24, 5.03, 31.93], [-13.02, 6.98, 31.84], [-10.41, 3.27, 31.08], [-6.43, 1.13, 31.17], [-6.84, 4.25, 31.26], [-10.52, 0.15, 30.96], [-11.51, 5.22, 30.66], [-7.69, 6.74, 30.87], [-12.09, 2.59, 29.38], [-8.45, 1.38, 29.4], [-9.32, 3.85, 29.15], [-13.1, 0.2, 29.17], [-5.73, 5.03, 29.4], [-9.43, 6.93, 29.18], [-6.83, 3.19, 28.56], [-10.8, 0.67, 27.88], [-8.41, 2.73, 28.25], [-12.32, 1.39, 28.17], [-7.4, 6.13, 28.22], [-6.82, 0.29, 26.5], [-6.57, 6.19, 26.64], [-5.09, 5.7, 27.27], [-7.44, 4.83, 26.1], [-2.35, 2.98, 49.35], [-4.18, 1.05, 48.65], [-2.74, 1.76, 48.39], [-1.48, 0.68, 48.15], [-2.74, 2.33, 46.75], [-1.67, 5.53, 46.82], [-5.49, 6.75, 46.78], [-3.31, 5.11, 46.69], [-14.79, 7.27, 46.96], [-4.54, 3.4, 45.93], [-0.7, 1.19, 46.0], [-0.84, 4.38, 45.89], [-4.73, 0.4, 45.76], [-5.68, 5.49, 45.54], [-1.73, 6.81, 45.58], [-14.12, 3.03, 44.29], [-2.43, 1.38, 44.14], [-3.46, 3.85, 44.14], [-14.95, 0.5, 44.05], [-15.28, 4.98, 43.93], [-3.81, 7.11, 43.9], [-1.08, 3.26, 43.15], [-4.89, 1.28, 43.09], [-2.67, 2.73, 43.07], [-14.26, 1.7, 43.1], [-1.65, 5.94, 42.61], [-5.51, 6.06, 42.58], [-14.63, 4.2, 41.47], [-3.06, 0.13, 41.48], [-5.59, 5.15, 41.2], [-1.75, 6.84, 41.23], [-0.35, 0.25, 40.96], [-4.2, 4.31, 40.94], [-13.4, 6.05, 39.81], [-1.83, 5.94, 39.84], [-4.54, 1.7, 39.39], [-0.69, 2.79, 39.37], [-13.87, 1.22, 39.41], [-2.33, 3.16, 39.33], [-15.17, 7.11, 38.52], [-3.56, 4.88, 38.52], [-3.84, 0.51, 38.4], [-15.42, 4.01, 38.41], [-0.77, 1.5, 38.14], [-4.71, 2.97, 38.17], [-1.71, 6.73, 36.88], [-5.5, 5.26, 36.86], [-14.01, 0.18, 36.63], [-2.51, 4.23, 36.62], [-2.76, 1.12, 36.51], [-14.37, 3.34, 36.51], [-4.06, 7.01, 35.62], [-0.16, 5.07, 35.7], [-5.68, 6.53, 35.63], [-1.8, 5.45, 35.65], [-4.53, 2.17, 35.22], [-0.67, 2.29, 35.19], [-2.07, 0.43, 34.07], [-13.74, 3.91, 34.08], [-0.74, 1.38, 33.8], [-4.63, 3.07, 33.83], [-3.32, 4.02, 33.56], [-14.8, 0.54, 33.55], [-0.84, 2.28, 32.42], [-4.71, 2.16, 32.44], [-15.17, 5.52, 31.94], [-3.62, 6.61, 32.03], [-1.32, 4.98, 32.03], [-5.28, 6.95, 31.91], [-2.58, 3.33, 31.17], [-14.11, 1.14, 31.03], [-14.47, 4.47, 30.78], [-2.81, 0.3, 31.11], [-3.61, 5.36, 30.78], [-0.09, 6.9, 30.89], [-4.4, 3.03, 29.46], [-0.61, 1.41, 29.42], [-1.53, 3.86, 29.25], [-5.26, 0.53, 29.32], [-13.56, 5.06, 28.83], [-1.86, 7.12, 29.22], [-14.59, 3.19, 28.23], [-3.0, 1.19, 28.15], [-0.8, 2.74, 28.22], [-4.6, 1.73, 28.3], [-15.42, 6.05, 28.27], [-0.72, 0.06, 26.58], [-0.07, 6.07, 26.46], [-13.89, 5.77, 26.35], [-1.08, 4.67, 26.45]], "relaxed_positions_A": [[-8.54, 4.56, 6.71], [-9.01, 1.05, 6.65], [-9.02, 2.82, 7.36], [-8.75, 6.58, 7.28], [-5.59, 3.19, 7.76], [-6.89, 7.21, 7.9], [-8.15, 2.55, 8.99], [-9.77, 6.24, 9.08], [-6.31, 3.42, 9.7], [-6.29, 7.19, 9.62], [-5.48, 1.37, 9.88], [-7.24, 5.29, 9.91], [-7.85, 0.0, 10.7], [-9.66, 3.93, 10.76], [-8.87, 5.63, 10.97], [-8.86, 1.82, 10.99], [-5.34, 6.62, 11.49], [-7.1, 2.85, 11.65], [-8.12, 5.52, 12.69], [-9.83, 1.75, 12.85], [-6.35, 6.56, 13.35], [-6.3, 2.77, 13.36], [-5.55, 4.48, 13.57], [-7.26, 0.85, 13.6], [-7.92, 3.1, 14.45], [-9.72, 7.02, 14.48], [-8.88, 1.18, 14.69], [-8.92, 4.94, 14.7], [-5.35, 2.2, 15.2], [-7.15, 5.98, 15.36], [-8.12, 1.09, 16.41], [-9.92, 4.87, 16.56], [-6.35, 2.12, 17.07], [-6.39, 5.88, 17.08], [-5.55, 0.05, 17.28], [-7.34, 3.97, 17.32], [-8.01, 6.21, 18.16], [-9.72, 2.59, 18.2], [-8.96, 4.3, 18.4], [-8.92, 0.51, 18.42], [-5.44, 5.31, 18.92], [-7.15, 1.55, 19.07], [-8.16, 4.2, 20.1], [-9.92, 0.46, 20.28], [-6.39, 5.26, 20.77], [-6.37, 1.43, 20.78], [-5.61, 3.15, 21.01], [-7.41, 7.08, 21.05], [-7.99, 1.77, 21.9], [-9.82, 5.69, 21.85], [-9.06, 7.4, 22.11], [-8.98, 3.61, 22.03], [-5.43, 0.88, 22.68], [-7.22, 4.65, 22.72], [-8.48, 7.31, 23.84], [-9.72, 3.86, 23.95], [-6.63, 0.69, 24.37], [-6.43, 4.26, 24.35], [-5.93, 6.25, 24.93], [-7.12, 2.62, 24.81], [-3.39, 4.56, 6.71], [-3.86, 1.05, 6.65], [-3.87, 2.82, 7.36], [-3.61, 6.58, 7.28], [-0.44, 3.19, 7.76], [-1.75, 7.21, 7.9], [-3.0, 2.55, 8.99], [-4.62, 6.24, 9.08], [-1.17, 3.42, 9.7], [-1.14, 7.19, 9.62], [-0.33, 1.37, 9.88], [-2.09, 5.29, 9.91], [-2.71, 0.0, 10.7], [-4.52, 3.93, 10.76], [-3.73, 5.63, 10.97], [-3.72, 1.82, 10.99], [-0.2, 6.62, 11.49], [-1.95, 2.85, 11.65], [-2.97, 5.52, 12.69], [-4.68, 1.75, 12.85], [-1.2, 6.56, 13.35], [-1.16, 2.77, 13.36], [-0.4, 4.48, 13.57], [-2.11, 0.85, 13.6], [-2.78, 3.1, 14.45], [-4.57, 7.02, 14.48], [-3.73, 1.18, 14.69], [-3.77, 4.94, 14.7], [-0.2, 2.2, 15.2], [-2.0, 5.98, 15.36], [-2.97, 1.09, 16.41], [-4.77, 4.87, 16.56], [-1.2, 2.12, 17.07], [-1.24, 5.88, 17.08], [-0.4, 0.05, 17.28], [-2.2, 3.97, 17.32], [-2.86, 6.21, 18.16], [-4.57, 2.59, 18.2], [-3.82, 4.3, 18.4], [-3.77, 0.51, 18.42], [-0.29, 5.31, 18.92], [-2.0, 1.55, 19.07], [-3.05, 4.22, 20.13], [-4.77, 0.44, 20.28], [-1.26, 5.23, 20.81], [-1.25, 1.42, 20.79], [-0.48, 3.14, 21.0], [-2.27, 7.07, 21.07], [-2.86, 1.78, 21.9], [-4.65, 5.7, 21.93], [-3.88, 7.41, 22.19], [-3.84, 3.63, 22.13], [-0.31, 0.86, 22.68], [-2.04, 4.55, 22.85], [-3.17, 7.29, 23.87], [-4.72, 3.75, 24.03], [-1.31, 0.55, 24.5], [-1.13, 4.07, 24.42], [-0.45, 6.12, 24.7], [-1.88, 2.49, 24.98], [-13.68, 4.56, 6.71], [-14.16, 1.05, 6.65], [-14.17, 2.82, 7.36], [-13.9, 6.58, 7.28], [-10.74, 3.19, 7.76], [-12.04, 7.21, 7.9], [-13.29, 2.55, 8.99], [-14.91, 6.24, 9.08], [-11.46, 3.42, 9.7], [-11.44, 7.19, 9.62], [-10.62, 1.37, 9.88], [-12.39, 5.29, 9.91], [-13.0, 0.0, 10.7], [-14.81, 3.93, 10.76], [-14.02, 5.63, 10.97], [-14.01, 1.82, 10.99], [-10.49, 6.62, 11.49], [-12.25, 2.85, 11.65], [-13.27, 5.52, 12.69], [-14.98, 1.75, 12.85], [-11.49, 6.56, 13.35], [-11.45, 2.77, 13.36], [-10.69, 4.48, 13.57], [-12.4, 0.85, 13.6], [-13.07, 3.1, 14.45], [-14.87, 7.02, 14.48], [-14.02, 1.18, 14.69], [-14.07, 4.94, 14.7], [-10.5, 2.2, 15.2], [-12.29, 5.98, 15.36], [-13.27, 1.09, 16.41], [-15.06, 4.87, 16.56], [-11.49, 2.12, 17.07], [-11.54, 5.88, 17.08], [-10.69, 0.05, 17.28], [-12.49, 3.97, 17.32], [-13.16, 6.21, 18.16], [-14.87, 2.59, 18.2], [-14.11, 4.3, 18.4], [-14.07, 0.51, 18.42], [-10.58, 5.31, 18.92], [-12.29, 1.55, 19.07], [-13.33, 4.21, 20.12], [-15.07, 0.44, 20.29], [-11.57, 5.23, 20.78], [-11.55, 1.42, 20.8], [-10.78, 3.14, 20.99], [-12.57, 7.06, 21.06], [-13.18, 1.78, 21.85], [-14.93, 5.68, 21.94], [-14.19, 7.42, 22.18], [-14.12, 3.64, 22.07], [-10.62, 0.85, 22.69], [-12.32, 4.52, 22.85], [-13.46, 7.46, 23.85], [-14.94, 3.49, 23.98], [-11.53, 0.5, 24.56], [-11.39, 4.27, 24.45], [-11.27, 6.02, 25.18], [-11.81, 2.53, 25.19], [-10.07, 3.01, 49.34], [-11.9, 1.08, 48.64], [-10.47, 1.78, 48.38], [-9.2, 0.7, 48.14], [-10.46, 2.36, 46.73], [-9.4, 5.56, 46.81], [-13.21, 6.78, 46.77], [-11.03, 5.13, 46.68], [-7.08, 7.29, 46.95], [-12.26, 3.43, 45.92], [-8.42, 1.22, 45.99], [-8.56, 4.4, 45.88], [-12.45, 0.43, 45.74], [-13.4, 5.51, 45.53], [-9.45, 6.83, 45.57], [-6.4, 3.05, 44.28], [-10.16, 1.41, 44.13], [-11.18, 3.88, 44.13], [-7.24, 0.52, 44.04], [-7.56, 5.0, 43.92], [-11.53, 7.14, 43.89], [-8.8, 3.29, 43.14], [-12.61, 1.31, 43.08], [-10.39, 2.76, 43.06], [-6.54, 1.73, 43.09], [-9.38, 5.97, 42.6], [-13.23, 6.09, 42.57], [-6.91, 4.23, 41.45], [-10.78, 0.16, 41.47], [-13.31, 5.18, 41.19], [-9.48, 6.87, 41.21], [-8.07, 0.28, 40.95], [-11.92, 4.34, 40.93], [-5.69, 6.08, 39.8], [-9.55, 5.96, 39.83], [-12.26, 1.72, 39.38], [-8.41, 2.82, 39.36], [-6.15, 1.24, 39.4], [-10.05, 3.19, 39.31], [-7.46, 7.14, 38.5], [-11.29, 4.91, 38.5], [-11.56, 0.53, 38.38], [-7.7, 4.03, 38.4], [-8.49, 1.53, 38.13], [-12.43, 3.0, 38.15], [-9.43, 6.76, 36.87], [-13.23, 5.28, 36.85], [-6.29, 0.2, 36.62], [-10.23, 4.26, 36.6], [-10.48, 1.15, 36.49], [-6.65, 3.37, 36.49], [-11.79, 7.03, 35.61], [-7.88, 5.09, 35.69], [-13.4, 6.56, 35.62], [-9.52, 5.47, 35.64], [-12.25, 2.2, 35.2], [-8.39, 2.31, 35.18], [-9.79, 0.46, 34.06], [-6.02, 3.93, 34.07], [-8.47, 1.4, 33.79], [-12.35, 3.1, 33.82], [-11.04, 4.05, 33.55], [-7.08, 0.56, 33.53], [-8.57, 2.31, 32.4], [-12.43, 2.19, 32.43], [-7.63, 5.48, 32.13], [-11.39, 6.52, 31.89], [-9.24, 5.05, 31.92], [-13.01, 7.01, 31.85], [-10.41, 3.3, 31.06], [-6.42, 1.15, 31.14], [-6.83, 4.28, 31.27], [-10.52, 0.17, 30.96], [-11.5, 5.25, 30.65], [-7.7, 6.77, 30.87], [-12.1, 2.59, 29.37], [-8.45, 1.39, 29.41], [-9.33, 3.86, 29.12], [-13.11, 0.2, 29.15], [-5.74, 5.04, 29.37], [-9.42, 6.94, 29.18], [-6.83, 3.18, 28.58], [-10.79, 0.69, 27.89], [-8.41, 2.73, 28.23], [-12.32, 1.4, 28.16], [-7.4, 6.13, 28.24], [-6.9, 0.3, 26.5], [-6.6, 6.21, 26.64], [-5.11, 5.73, 27.26], [-7.47, 4.84, 26.11], [-2.35, 3.01, 49.34], [-4.18, 1.08, 48.64], [-2.75, 1.78, 48.38], [-1.48, 0.7, 48.14], [-2.74, 2.36, 46.73], [-1.68, 5.56, 46.81], [-5.49, 6.78, 46.77], [-3.31, 5.13, 46.68], [-14.8, 7.29, 46.95], [-4.54, 3.43, 45.92], [-0.7, 1.22, 45.99], [-0.84, 4.4, 45.88], [-4.73, 0.43, 45.74], [-5.68, 5.51, 45.53], [-1.73, 6.83, 45.57], [-14.12, 3.05, 44.28], [-2.44, 1.41, 44.13], [-3.46, 3.88, 44.13], [-14.96, 0.52, 44.04], [-15.28, 5.0, 43.92], [-3.81, 7.14, 43.89], [-1.08, 3.29, 43.14], [-4.89, 1.31, 43.08], [-2.67, 2.76, 43.06], [-14.26, 1.73, 43.09], [-1.66, 5.97, 42.6], [-5.51, 6.09, 42.57], [-14.63, 4.23, 41.45], [-3.06, 0.16, 41.47], [-5.59, 5.18, 41.19], [-1.76, 6.87, 41.21], [-0.35, 0.28, 40.95], [-4.2, 4.34, 40.93], [-13.41, 6.08, 39.8], [-1.83, 5.96, 39.83], [-4.54, 1.72, 39.38], [-0.69, 2.82, 39.36], [-13.87, 1.24, 39.4], [-2.33, 3.19, 39.31], [-15.18, 7.14, 38.5], [-3.57, 4.91, 38.5], [-3.84, 0.53, 38.38], [-15.42, 4.03, 38.4], [-0.77, 1.53, 38.13], [-4.72, 3.0, 38.15], [-1.71, 6.76, 36.87], [-5.51, 5.28, 36.85], [-14.01, 0.2, 36.62], [-2.51, 4.26, 36.6], [-2.76, 1.15, 36.49], [-14.37, 3.37, 36.49], [-4.07, 7.03, 35.61], [-0.16, 5.09, 35.69], [-5.68, 6.56, 35.62], [-1.8, 5.47, 35.64], [-4.53, 2.2, 35.2], [-0.67, 2.31, 35.18], [-2.07, 0.46, 34.06], [-13.74, 3.93, 34.07], [-0.75, 1.4, 33.79], [-4.64, 3.1, 33.82], [-3.32, 4.05, 33.55], [-14.8, 0.56, 33.53], [-0.85, 2.31, 32.4], [-4.71, 2.19, 32.43], [-15.17, 5.54, 31.93], [-3.62, 6.64, 32.02], [-1.32, 5.0, 32.03], [-5.29, 6.98, 31.92], [-2.59, 3.36, 31.15], [-14.1, 1.15, 31.0], [-14.46, 4.49, 30.78], [-2.82, 0.34, 31.1], [-3.61, 5.39, 30.77], [-0.09, 6.92, 30.87], [-4.39, 3.03, 29.43], [-0.64, 1.43, 29.42], [-1.54, 3.87, 29.24], [-5.26, 0.54, 29.3], [-13.59, 5.06, 28.81], [-1.88, 7.14, 29.2], [-14.59, 3.18, 28.24], [-3.02, 1.18, 28.11], [-0.81, 2.75, 28.21], [-4.61, 1.75, 28.27], [-15.44, 6.04, 28.28], [-0.76, 0.06, 26.61], [-0.1, 6.07, 26.46], [-13.91, 5.77, 26.37], [-1.1, 4.66, 26.47]], "largest_force_eV_per_A": 0.038}, "notes_on_the_results": {"warnings": ["Bi₂Se₃O₁₀'s bare levels, and so the dipole, are those of its partly filled plane, and may be far from a real surface's. So may the line-up, where the crystals hardly bond.", "The joined cell has rearranged, moving an atom of O in Bi₂Se₃O₁₀ by 2.6 Å, and another search could end elsewhere.", "The comparison with measurements had no search of the whole zone, and took every spin–orbit shift from r²SCAN, so it doesn't test how the edges of InNbO₄ and Bi₂Se₃O₁₀ are found here."]}, "run_times": ["structure search with the learned potential PET-MAD and D3 (360 atoms): 2,431 s on 16 vCPUs (AMD EPYC).", "r²SCAN+rVV10 potentials and edges of a bulk crystal in our DFT code, 2 runs (12 to 30 atoms): 7 to 12 s each on 16 vCPUs (AMD EPYC).", "HSE06 band edges of a bulk crystal in our DFT code (12 atoms): 10 s on 16 vCPUs (AMD EPYC).", "HSE06 band edges of a bulk crystal in our DFT code (30 atoms): 10 s on 60 vCPUs (AMD EPYC).", "r²SCAN+rVV10 relaxation of a slab in our DFT code, 4 runs (180 to 360 atoms): 117 to 4,051 s each on 16 vCPUs (AMD EPYC, Intel Xeon).", "r²SCAN+rVV10 single point of a slab in our DFT code (360 atoms): 341 s on 60 vCPUs (Intel Xeon).", "r²SCAN+rVV10 single point of a slab in our DFT code, 2 runs (180 atoms): 243 to 315 s each on 16 vCPUs (Intel Xeon).", "HSE06 band edges of InNbO₄, at listed points and over the zone, in our DFT code (12 atoms): 20 s on 16 vCPUs (Intel Xeon).", "HSE06 band edges of Bi₂Se₃O₁₀, at listed points and over the zone, in our DFT code (30 atoms): 31 s on 16 vCPUs (Intel Xeon).", "HSE06 band edges of Bi₂Se₃O₁₀ over the zone, without and with spin–orbit coupling, each started from r²SCAN, in our DFT code (30 atoms): 659 s on 16 vCPUs (Intel Xeon)."]}